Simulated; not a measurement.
{"reaction": "Ir(C2H4)2Cp + AlH3 → IrH(C2H4)2 + AlH2Cp", "what": "Exchange of ligands in the gas: Cp on Ir changes places with H on the Al of AlH3.", "abbreviations": {"Cp": "cyclopentadienyl, C5H5"}, "about": "One reaction of two uncharged molecules in the gas. The first is a precursor for atomic layer or chemical vapour deposition, a fragment of one or the product of its earlier exchanges, and the other a co-reactant, etchant, by-product or radical that it may meet. Such reactions run where doses overlap, and are only analogues of those on a surface. The reaction was listed by rule, so the same pair may react faster in another way, and its molecules may never have been made. Each is taken as a monomer, though some, such as BH3 and many of Al's, dimerise. Formulas show which atoms are joined, and no multiple bonds.", "method": {"program": "PySCF 2.15.1, in Gaussian basis sets with density fitting. Elements beyond Kr have scalar-relativistic core potentials, and lighter ones no relativity.", "search": "The learned potential OrbMol-v2 searched each molecule's shapes, conformers and spins. It sought the path from random guesses with the bonds half made, and by drawing the free molecules together, and followed each saddle down on both sides. Isomers of one complex are taken to interconvert freely.", "structures": "The lowest few forms of each molecule and the lowest path's saddles were relaxed in ωB97X-D3(BJ), in def2-TZVP with def2-SVP on C and H. So were that path's intermediates, and the reactants' complex and the deepest one where the potential binds them by over 34 kJ/mol, in one whole spin. That functional also gave the harmonic vibrations (by finite differences), the dipoles, the Mayer bond orders and the Hirshfeld charges, whose free atoms are spherical, spin-restricted Hartree–Fock ones.", "energies": "Single points on those structures in def2-TZVPD, with no counterpoise correction. ωB97M-V is the main method, and each molecule has the spin that is lowest in it. Open shells are unrestricted, and so is a singlet saddle, pair's complex or molecule with a partly filled d shell, where ωB97X-D3(BJ) finds that lower. Those states were tested for stability only in that functional, from which the others start. The d⁰ molecules of Cr, Ru and Os were tested too, unless a doubt says otherwise, but are taken as open shells only where all four functionals prefer that by 8 kJ/mol or more, since exact exchange favours it. Other singlet molecules are restricted and untested. r²SCAN has no exact exchange, and usually puts barriers too low. Spin–orbit coupling is left out, but for the levels of free O, OH and halogen atoms, which are from separate first-order PBE0 runs in our DFT code.", "thermal_terms": "Ideal gases at 1 bar, of rigid rotors with unscaled harmonic vibrations, each in one conformer. The entropy of modes under about 100 cm⁻¹ is damped by Grimme's formula. All the methods share these terms.", "rates": "Transition-state theory from the free reactants over each saddle, with Eckart's tunnelling. That is in series with their meeting, as hard spheres 5 Å across, and with the products' parting, by detailed balance with such a meeting (or for a single product, with its falling apart at kT/h). They're forward rates, in the limit of high pressure, with any complex in a steady state. An error of 10 kJ/mol changes one eightfold at 300 °C. The shared entropies' error can be tenfold too, and isn't in the spread."}, "known_errors": ["Against measurements on small molecules, ωB97M-V missed three of our five marks. Its reaction enthalpies are off by 7 kJ/mol on average (8%) in 27 cases with no transition metal, which passed, and by 20 (24%) in 14 with one, which missed. Its 16 rates of abstraction are off threefold on average, which passed. Its 12 other rates are off twentyfold, and their changes between like cases by 106%, which missed. The worst are its only two of transition metals: Ti(NMe2)4 with NH3 is ten million times too slow, for no known reason, and Fe(CO)4 with H2, which changes spin, 20,000 times too fast. Its 20 activation energies are off by 7 kJ/mol (42%), which missed. In that order CCSD(T), which lacks that Ti case, is off by 6%, 16%, elevenfold, eightfold and 21%. Four more cases have no calculated rate. Nearly all the rates are of silanes and germanes, and none is of Mo, W, Ru, Rh or Ir, nor of an exchange between centres, a silylation, an addition to an oxo or a transfer of O.", "In 47 random cases with a rate, most of them small, a separate search from other random starts gave one over ten times higher in 1 (2%), by 300,000 times, and over ten times lower in 2.", "DFT refines only the potential's lowest saddle for a stage, unless that fails. "], "molecules": {"Ir(C2H4)2Cp": {"spin": "singlet", "reacting_bonds": ["Ir–C 2.19 Å, order 0.46; summed over that group's 5 donor atoms, 1.98"], "charges_e": ["Ir +0.20"], "dipole_D": 1.51, "symmetry_number": 1}, "AlH3": {"spin": "singlet", "reacting_bonds": ["Al–H 1.59 Å, order 0.95"], "charges_e": ["Al +0.49"], "dipole_D": 0.0, "symmetry_number": 6}, "IrH(C2H4)2": {"spin": "singlet", "reacting_bonds": ["Ir–H 1.53 Å, order 1.01"], "charges_e": ["Ir +0.20"], "dipole_D": 1.0, "symmetry_number": 1}, "AlH2Cp": {"spin": "singlet", "reacting_bonds": ["Al–C 2.23 Å, order 0.35; summed over that group's 5 donor atoms, 1.88"], "charges_e": ["Al +0.40"], "dipole_D": 1.88, "symmetry_number": 1}}, "reaction_enthalpy_at_298_K_kJ_mol": {"ωB97M-V": 110.3, "PW6B95-D3(BJ)": 95.5, "PBE0-D3(BJ)": 97.6, "r²SCAN-D4": 86.3, "range": "24.0 kJ/mol, 25% of their mean size", "signs": "agree"}, "of_which_zero_point_kJ_mol": -0.3, "reaction_entropy_at_298_K_J_mol_K": 49.1, "ωB97M-V_reaction_free_energy_at_1_bar_kJ_mol": {"100 °C": 91.9, "200 °C": 86.9, "300 °C": 81.9, "400 °C": 76.9}, "paths": [{"whole_spin": "singlet", "tries": 356, "path": "The lowest found. A lower one may exist.", "another_search": "Those tries were in two searches, of which the other found no path.", "stages": [{"imaginary_mode_cm-1": "343i", "enthalpy_over_the_free_reactants_at_298_K_kJ_mol": {"ωB97M-V": 37.9, "PW6B95-D3(BJ)": 25.6, "PBE0-D3(BJ)": 24.7, "r²SCAN-D4": 17.9, "range": "20.0 kJ/mol, 75% of their mean size", "signs": "agree"}, "of_which_zero_point_kJ_mol": 6.0, "entropy_at_298_K_J_mol_K": -159.2, "parting": ["Ir–C 2.15 Å, order 0.44; summed over that group's 5 donor atoms, 1.65", "Al–H 1.60 Å, order 0.83"], "forming": ["Ir–H 2.37 Å, order 0.10", "Al–C 2.35 Å, order 0.31; summed over that group's 5 donor atoms, 0.40"], "other_bonds_between_the_two": ["Ir–Al 3.04 Å, order 0.15"], "charge_on_the_first_reactants_atoms_e": 0.22, "structure_Å": "Ir 0.00 0.00 0.00; C -0.45 -1.96 0.65; H -0.62 -1.98 1.73; H 0.29 -2.69 0.31; C -1.48 -1.52 -0.22; H -2.44 -1.21 0.20; H -1.55 -1.94 -1.23; C 1.38 -0.82 -1.33; H 1.43 -1.92 -1.30; H 2.36 -0.34 -1.25; C 0.33 -0.19 -2.07; H -0.40 -0.80 -2.61; H 0.51 0.79 -2.52; C 1.35 0.73 1.51; H 2.17 0.07 1.77; C 1.32 1.74 0.49; H 2.16 2.01 -0.15; C 0.16 2.60 0.73; H 0.07 3.64 0.38; C -0.61 2.00 1.73; H -1.56 2.36 2.11; C 0.05 0.79 2.14; H -0.28 0.16 2.97; Al -1.55 2.46 -0.87; H -2.02 0.93 -0.82; H -0.73 2.97 -2.13; H -2.53 3.48 -0.13"}, {"no_saddle_in_DFT": "On the potential the free products can fall together into an intermediate with both the old and the new bonds with no barrier. ωB97X-D3(BJ) single points at 24 places on that approach, from +15 to -138 kJ/mol over those molecules in their lowest spins, rise by 8 kJ/mol, so there may be a barrier of up to about that, but a search from their top found no saddle of this reaction."}], "lowest_complexes_found": [{"what": "the reactants' complex", "enthalpy_over_the_free_reactants_at_298_K_kJ_mol": {"ωB97M-V": -81.4, "PW6B95-D3(BJ)": -85.9, "PBE0-D3(BJ)": -82.4, "r²SCAN-D4": -78.1, "range": "7.8 kJ/mol, 10% of their mean size", "signs": "agree"}, "entropy_at_298_K_J_mol_K": -167.6, "parting": ["Ir–C 2.20 Å, order 0.47; summed over that group's 5 donor atoms, 2.07", "Al–H 1.61 Å, order 0.94"], "forming": ["Ir–H 3.40 Å, order 0.00", "Al–C 2.92 Å, order 0.08"], "other_bonds_between_the_two": ["Ir–Al 2.71 Å, order 0.39", "C–Al 2.76 Å, order 0.13"], "charge_on_the_first_reactants_atoms_e": 0.41}, {"what": "an intermediate with both the old and the new bonds", "enthalpy_over_the_free_reactants_at_298_K_kJ_mol": {"ωB97M-V": -68.1, "PW6B95-D3(BJ)": -65.0, "PBE0-D3(BJ)": -84.3, "r²SCAN-D4": -91.6, "range": "26.6 kJ/mol, 34% of their mean size", "signs": "agree"}, "entropy_at_298_K_J_mol_K": -168.5, "parting": ["Ir–C 2.27 Å, order 0.50; summed over that group's 5 donor atoms, 0.99", "Al–H 1.85 Å, order 0.39"], "forming": ["Ir–H 1.68 Å, order 0.54", "Al–C 1.98 Å, order 0.86; summed over that group's 5 donor atoms, 1.19"], "other_bonds_between_the_two": ["Ir–Al 2.42 Å, order 0.60", "Ir–H 1.71 Å, order 0.48"], "charge_on_the_first_reactants_atoms_e": -0.17}]}], "rates": {"°C": [100, 200, 300, 400], "log10_rate_constant_cm3_per_molecule_and_s": {"ωB97M-V": [-22.4, -19.2, -17.8, -17.1], "PW6B95-D3(BJ)": [-20.4, -17.7, -16.7, -16.1], "PBE0-D3(BJ)": [-20.7, -17.8, -16.6, -16.0], "r²SCAN-D4": [-19.1, -16.8, -15.9, -15.5], "range": [3.3, 2.4, 1.9, 1.6]}, "ωB97M-V_log10_chance_per_collision": [-13.1, -9.9, -8.5, -7.8], "ωB97M-V_limited_at_300_°C_by": "a saddle", "ωB97M-V_tunnelling_factor_at_the_highest_saddle": [1.0, 1.0, 1.0, 1.0]}, "doubts": ["Some of these results are doubtful; see the notes after them."], "notes_on_the_results": {"doubts": ["A stage of the singlet path has no saddle in DFT, and its rate takes that stage to be no bottleneck."]}, "run_times": ["search over shapes, conformers and spins, with the learned potential OrbMol-v2, 4 runs (4 to 23 atoms): 13 to 173 s each on 4 vCPUs (AMD EPYC, Intel Xeon).", "ωB97X-D3(BJ) relaxations and vibrations, and single points in four functionals, in PySCF, 2 runs (14 to 23 atoms): 464 to 2,157 s each on 8 vCPUs (AMD EPYC).", "ωB97X-D3(BJ) relaxations and vibrations, and single points in four functionals, in PySCF, 2 runs (4 to 13 atoms): 15 to 369 s each on 4 vCPUs (AMD EPYC, Intel Xeon).", "search for a reaction's path, with the learned potential OrbMol-v2, 2 runs (27 atoms): 1,643 to 2,231 s each on 16 vCPUs (AMD EPYC).", "ωB97X-D3(BJ) relaxation of a complex, its vibrations, and single points in four functionals, in PySCF, 3 runs (27 atoms): 3,432 to 4,892 s each on 8 vCPUs (AMD EPYC).", "ωB97X-D3(BJ) saddle search and vibrations, and single points in four functionals, in PySCF (27 atoms): 3,244 s on 8 vCPUs (AMD EPYC).", "ωB97X-D3(BJ) single points along a path, and a saddle search from its top, in PySCF (27 atoms): 4,330 s on 8 vCPUs (AMD EPYC)."]}